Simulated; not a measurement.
{"series": "Thermal ALD on Pt(111) from Pt(CH2CHCH2)2", "what_changes": "the co-reactant", "about": "These values are gathered from the members' own records, and the series may have further members that aren't given here. A pair of members is compared in the methods that have both. The methods disagree on it if two put it in opposite orders, each by more than any stated margin, and it's otherwise too close to tell if one is within that margin. Signs are counted likewise. A percentage is null where the mean size is within the margin. Agreement between methods doesn't show that they're right.", "quantities": [{"quantity": "the lowest temperature at which the film grows, limited or not, in K", "methods_and_checks": ["Our own mean-field simulations of thermal ALD on one face of the film, every 25 °C from 50 to 650 °C, with rate constants from plane-wave DFT: rev-vdW-DF2's structures and vibrations, and each functional's single points. Doses are 10 Pa of the precursor for 2 s and 100 Pa of each co-reactant for 10 s. optB88-vdW is close kin to rev-vdW-DF2, and RPBE has no dispersion, which can give a molecule a false barrier to landing. The model has only the film's own surface and buries free carbon only where a quantity says so, so it can miss the decomposition that ends a real window. It assumes that by-products never return, so that an uphill cycle can run, that a dose of Si or B limits itself, and that just one layer of a compound film can react in a cycle, and mixes freely. It also assumes that H and a co-reactant's own species don't crowd the precursor's, though in DFT's layers they do. Many windows rest on that, so a note gives rev-vdW-DF2's value with shared crowding where it differs. Each cycle has its own list of steps, whose choice can change a carbon-bearing precursor's growth hundreds of times, and decide whether there is any. A full layer can jam, since a step's products need their whole size in it, which can give a false lack of growth. Growth can be very sensitive to those sizes: making one residue 7% smaller cut one cycle's a hundredfold, and giving fragments that differ only in H their own sizes, in place of one, moved some onsets by over 200 K, in several functionals alike. Growth counts as the film's where it's near its composition, the precursor doesn't go on depositing with its residues, and no one foreign solid stays favoured, with over one atom a nm² of its foreign elements on the face, through all the doses (in unlimited growth, the precursor's) of the last cycle, or of most of the last ones where they swing. One usually is after some dose, so a real film may be impure. Growth doesn't count as self-limited where a longer dose of the precursor, or of a co-reactant with Al or Zn, was found to raise the deposit steeply, to several layers. All four functionals put every checked deposition from a halide, a carbonyl or RuO4 too far uphill, by about half of its enthalpy's mean size, so a lack of growth, or etching, may be false even where they agree. This model missed our pass mark against published processes (70% of each outcome right, and temperatures within 50 K, better than guessing their median and 75% in order). So did an earlier version, whose cases guided its changes. It ran at its own doses, on flat faces, and is fitted to no case, but wasn't built blind to any. Growth counted, self-limited or not, at any temperature that the paper tried, unless one foreign solid stayed favoured. The figures are rev-vdW-DF2's. Its new cases are too few for a pass. Of 6 processes that grew the metal, it grew it in 3, but all of those are just old cases with one more dose. In 6 that grew an oxide or a nitride, it grew no metal, but nothing else either. For 7 precursors, its temperatures of decomposition were a mean 219 K from the published ones (42% of the absolute temperature; +162 K with its sign), or 120 K (23%; +40 K) if their carbon can become graphite, against 85 K for guessing their median. Many of the published ones are only upper bounds, and one is disputed. On the old cases, which are no test of the changes, it grew the metal in 19 of the 24 that did (RPBE in 4, and rev-vdW-DF2 in 2 if every adsorbate crowds every other), and wrongly in 3 of the 11 that didn't. It was off by 78 K (16%; +58 K) in 18 lowest reported temperatures of growth, against 47 K for guessing, and by 267 K (50%; +255 K) in 8 of decomposition, or 126 K (24%; +37 K) with graphite, against 86 K. Temperatures outside 50 to 650 °C count as those ends, and without graphite 9 of the 15 precursors didn't decompose below 650 °C. Most of the processes that grew the metal burn the ligands of Ru, Rh or Ir, and none confirms the model's growth from a chloride, or of a silicide or an aluminide. The model also missed our pass mark on published processes for Co, Cu, Ni, Pt, W and four nitrides, with no silicide or aluminide among them. They were listed beforehand, but the model was then changed after runs on closely related cycles, and a few weren't calculated. In rev-vdW-DF2 it grew the metal in 13 of 15 that did (7 if every adsorbate crowds every other, and 4 in RPBE), though two of those were only a Cu precursor's own decomposition. The count stayed at 13 until more of nitrogen's steps were added, which made it 14, but that came after these results had been seen, so the gain is no test. It grew the metal in just 2 of 12 more that had been set aside as poorer tests. It grew a conducting nitride in 2 of 10 that did, and only from 450 °C. Of 28 that gave an oxide, another nitride or nothing, it wrongly grew the conductor in 11 (4 with that crowding), and nothing in 14. With O₂ or O₃ as the only co-reactant, all 12 processes of Co, Cu, Ni and W really gave oxides, but it gave the metal in 7. It was off by a mean 122 K (23% of the absolute temperature; +89 K with its sign) in 11 lowest reported temperatures of growth, most of all on the nitrides, against 79 K for guessing their median. In 11 temperatures of decomposition, many only bounds and none on Cu or Ni, it was off by 264 K (51%; +264 K), or 135 K (26%; +84 K) with graphite, against 66 K. Those figures count as 650 °C the 2 that didn't grow below that, and the 7 that didn't decompose (1 with graphite)."], "members": [{"member": "(CH3)2NNH2", "note": "None up to 923 K in rev-vdW-DF2, r²SCAN+rVV10 and optB88-vdW. The cycles already deposit from 348 K in rev-vdW-DF2 (solid C), 323 K in r²SCAN+rVV10 (solid C), 348 K in optB88-vdW (solid C) and 473 K in RPBE (solid C), and only the favouring of that solid keeps this from counting. How much of it would form wasn't calculated. As the precursor lands, a ligand already lets go of much of its hold on the metal, so its binding includes that, and its first barriers aren't those of the whole molecule. Whether a search finds such a form is partly chance, and can make similar precursors' binding differ by over 2 eV. The precursor's carbon has no sink in the model's main runs, so any that stays shuts the face, and limits the growth by assumption. A lack of deposition by the precursor alone, or a window's upper end, is therefore no sign that it's stable. In the other limit, if its carbon can also become graphite with no barrier, which may be too easy, the precursor alone first goes on depositing at 50 °C in rev-vdW-DF2. Only bare C atoms and chains become graphite, so any other fragments can jam the face, and delay that by over 100 K. Growth counts as self-limited at 300 °C in rev-vdW-DF2; 350 to 400 °C in r²SCAN+rVV10; 250 °C in optB88-vdW; 650 °C in RPBE, though it's unlimited at a lower temperature. Only thresholds tell the two apart, so it may still rise in step with the dose. ", "RPBE": 923.0}, {"member": "(CH3)3CNH2", "note": "None up to 923 K in rev-vdW-DF2, r²SCAN+rVV10, optB88-vdW and RPBE. The cycles already deposit from 323 K in rev-vdW-DF2 (solid C), 323 K in r²SCAN+rVV10 (solid C), 323 K in optB88-vdW (solid C) and 473 K in RPBE (solid C), and only the favouring of that solid keeps this from counting. How much of it would form wasn't calculated. As the precursor lands, a ligand already lets go of much of its hold on the metal, so its binding includes that, and its first barriers aren't those of the whole molecule. Whether a search finds such a form is partly chance, and can make similar precursors' binding differ by over 2 eV. The precursor's carbon has no sink in the model's main runs, so any that stays shuts the face, and limits the growth by assumption. A lack of deposition by the precursor alone, or a window's upper end, is therefore no sign that it's stable. In the other limit, if its carbon can also become graphite with no barrier, which may be too easy, the precursor alone first goes on depositing at 50 °C in rev-vdW-DF2. Only bare C atoms and chains become graphite, so any other fragments can jam the face, and delay that by over 100 K. Growth counts as self-limited at 300 °C in rev-vdW-DF2; 350 to 375 °C in r²SCAN+rVV10; 250 °C in optB88-vdW, though it's unlimited at a lower temperature. Only thresholds tell the two apart, so it may still rise in step with the dose. "}, {"member": "CH3CH(CH3)OH", "note": "None up to 923 K in rev-vdW-DF2, optB88-vdW and RPBE. Perhaps lower in r²SCAN+rVV10. The cycles already deposit from 323 K in rev-vdW-DF2 (solid C), 323 K in optB88-vdW (solid C) and 473 K in RPBE (solid C), and only the favouring of that solid keeps this from counting. How much of it would form wasn't calculated. As the precursor lands, a ligand already lets go of much of its hold on the metal, so its binding includes that, and its first barriers aren't those of the whole molecule. Whether a search finds such a form is partly chance, and can make similar precursors' binding differ by over 2 eV. The precursor's carbon has no sink in the model's main runs, so any that stays shuts the face, and limits the growth by assumption. A lack of deposition by the precursor alone, or a window's upper end, is therefore no sign that it's stable. In the other limit, if its carbon can also become graphite with no barrier, which may be too easy, the precursor alone first goes on depositing at 50 °C in rev-vdW-DF2. Only bare C atoms and chains become graphite, so any other fragments can jam the face, and delay that by over 100 K. Growth counts as self-limited at 300 °C in rev-vdW-DF2; 350 to 375 °C in r²SCAN+rVV10; 250 °C in optB88-vdW, though it's unlimited at a lower temperature. Only thresholds tell the two apart, so it may still rise in step with the dose. ", "r²SCAN+rVV10": 323.0}, {"member": "CH3CH2I and then H2", "note": "Perhaps lower in r²SCAN+rVV10 and RPBE. The cycles already deposit from 323 K in rev-vdW-DF2 (solid C) and 323 K in optB88-vdW (solid C), and only the favouring of that solid keeps this from counting. How much of it would form wasn't calculated. At 300 °C rev-vdW-DF2 favours solid C after Pt(CH2CHCH2)2, by 1.39 eV an atom; and C after CH3CH2I, by 0.98 eV an atom. The model keeps such atoms on top, for another dose to remove, so a real film may be less pure, or that solid. As the precursor lands, a ligand already lets go of much of its hold on the metal, so its binding includes that, and its first barriers aren't those of the whole molecule. Whether a search finds such a form is partly chance, and can make similar precursors' binding differ by over 2 eV. The precursor's carbon has no sink in the model's main runs, so any that stays shuts the face, and limits the growth by assumption. A lack of deposition by the precursor alone, or a window's upper end, is therefore no sign that it's stable. In the other limit, if its carbon can also become graphite with no barrier, which may be too easy, the precursor alone first goes on depositing at 50 °C in rev-vdW-DF2. Only bare C atoms and chains become graphite, so any other fragments can jam the face, and delay that by over 100 K. Growth counts as self-limited at 250 to 325 °C in rev-vdW-DF2; 300 to 400 °C in r²SCAN+rVV10; 275 °C in optB88-vdW; 650 °C in RPBE, though it's unlimited at a lower temperature. Only thresholds tell the two apart, so it may still rise in step with the dose.", "rev-vdW-DF2": 548.0, "r²SCAN+rVV10": 323.0, "optB88-vdW": 548.0, "RPBE": 323.0}, {"member": "CH3CH2OH", "note": "None up to 923 K in rev-vdW-DF2, optB88-vdW and RPBE. Perhaps lower in r²SCAN+rVV10. The cycles already deposit from 323 K in rev-vdW-DF2 (solid C), 323 K in optB88-vdW (solid C) and 473 K in RPBE (solid C), and only the favouring of that solid keeps this from counting. How much of it would form wasn't calculated. As the precursor lands, a ligand already lets go of much of its hold on the metal, so its binding includes that, and its first barriers aren't those of the whole molecule. Whether a search finds such a form is partly chance, and can make similar precursors' binding differ by over 2 eV. The precursor's carbon has no sink in the model's main runs, so any that stays shuts the face, and limits the growth by assumption. A lack of deposition by the precursor alone, or a window's upper end, is therefore no sign that it's stable. In the other limit, if its carbon can also become graphite with no barrier, which may be too easy, the precursor alone first goes on depositing at 50 °C in rev-vdW-DF2. Only bare C atoms and chains become graphite, so any other fragments can jam the face, and delay that by over 100 K. Growth counts as self-limited at 300 °C in rev-vdW-DF2; 350 to 375 °C in r²SCAN+rVV10; 250 °C in optB88-vdW, though it's unlimited at a lower temperature. Only thresholds tell the two apart, so it may still rise in step with the dose. ", "r²SCAN+rVV10": 323.0}, {"member": "CH3OH", "note": "None up to 923 K in rev-vdW-DF2, optB88-vdW and RPBE. Perhaps lower in r²SCAN+rVV10. The cycles already deposit from 323 K in rev-vdW-DF2 (solid C), 323 K in optB88-vdW (solid C) and 473 K in RPBE (solid C), and only the favouring of that solid keeps this from counting. How much of it would form wasn't calculated. As the precursor lands, a ligand already lets go of much of its hold on the metal, so its binding includes that, and its first barriers aren't those of the whole molecule. Whether a search finds such a form is partly chance, and can make similar precursors' binding differ by over 2 eV. The precursor's carbon has no sink in the model's main runs, so any that stays shuts the face, and limits the growth by assumption. A lack of deposition by the precursor alone, or a window's upper end, is therefore no sign that it's stable. In the other limit, if its carbon can also become graphite with no barrier, which may be too easy, the precursor alone first goes on depositing at 50 °C in rev-vdW-DF2. Only bare C atoms and chains become graphite, so any other fragments can jam the face, and delay that by over 100 K. Growth counts as self-limited at 300 °C in rev-vdW-DF2; 350 to 375 °C in r²SCAN+rVV10; 250 °C in optB88-vdW, though it's unlimited at a lower temperature. Only thresholds tell the two apart, so it may still rise in step with the dose. ", "r²SCAN+rVV10": 323.0}, {"member": "H2", "note": "Perhaps lower in r²SCAN+rVV10 and RPBE. With shared crowding, 323 K. The cycles already deposit from 323 K in rev-vdW-DF2 (solid C) and 323 K in optB88-vdW (solid C), and only the favouring of that solid keeps this from counting. How much of it would form wasn't calculated. At 300 °C rev-vdW-DF2 favours solid C after Pt(CH2CHCH2)2, by 1.39 eV an atom. The model keeps such atoms on top, for another dose to remove, so a real film may be less pure, or that solid. As the precursor lands, a ligand already lets go of much of its hold on the metal, so its binding includes that, and its first barriers aren't those of the whole molecule. Whether a search finds such a form is partly chance, and can make similar precursors' binding differ by over 2 eV. The precursor's carbon has no sink in the model's main runs, so any that stays shuts the face, and limits the growth by assumption. A lack of deposition by the precursor alone, or a window's upper end, is therefore no sign that it's stable. In the other limit, if its carbon can also become graphite with no barrier, which may be too easy, the precursor alone first goes on depositing at 50 °C in rev-vdW-DF2. Only bare C atoms and chains become graphite, so any other fragments can jam the face, and delay that by over 100 K. Growth counts as self-limited at 250 to 325 °C in rev-vdW-DF2; 300 to 400 °C in r²SCAN+rVV10; 275 °C in optB88-vdW; 650 °C in RPBE, though it's unlimited at a lower temperature. Only thresholds tell the two apart, so it may still rise in step with the dose.", "rev-vdW-DF2": 548.0, "r²SCAN+rVV10": 323.0, "optB88-vdW": 548.0, "RPBE": 323.0}, {"member": "H2O", "note": "None up to 923 K in rev-vdW-DF2, optB88-vdW and RPBE. Perhaps lower in r²SCAN+rVV10. The cycles already deposit from 323 K in rev-vdW-DF2 (solid C), 323 K in optB88-vdW (solid C) and 473 K in RPBE (solid C), and only the favouring of that solid keeps this from counting. How much of it would form wasn't calculated. As the precursor lands, a ligand already lets go of much of its hold on the metal, so its binding includes that, and its first barriers aren't those of the whole molecule. Whether a search finds such a form is partly chance, and can make similar precursors' binding differ by over 2 eV. The precursor's carbon has no sink in the model's main runs, so any that stays shuts the face, and limits the growth by assumption. A lack of deposition by the precursor alone, or a window's upper end, is therefore no sign that it's stable. In the other limit, if its carbon can also become graphite with no barrier, which may be too easy, the precursor alone first goes on depositing at 50 °C in rev-vdW-DF2. Only bare C atoms and chains become graphite, so any other fragments can jam the face, and delay that by over 100 K. Growth counts as self-limited at 300 to 325 °C in rev-vdW-DF2; 375 to 400 °C in r²SCAN+rVV10; 250 to 275 °C in optB88-vdW, though it's unlimited at a lower temperature. Only thresholds tell the two apart, so it may still rise in step with the dose. ", "r²SCAN+rVV10": 323.0}, {"member": "H2O2", "note": "None up to 923 K in RPBE. With shared crowding, 573 K. The cycles already deposit from 323 K in rev-vdW-DF2 (solid C), 373 K in r²SCAN+rVV10 (solid C), 323 K in optB88-vdW (solid C) and 473 K in RPBE (solid C), and only the favouring of that solid keeps this from counting. How much of it would form wasn't calculated. At 300 °C rev-vdW-DF2 favours solid C after Pt(CH2CHCH2)2, by 1.39 eV an atom; and Pt3O4 after H2O2, by 0.27 eV an atom. The model keeps such atoms on top, for another dose to remove, so a real film may be less pure, or that solid. As the precursor lands, a ligand already lets go of much of its hold on the metal, so its binding includes that, and its first barriers aren't those of the whole molecule. Whether a search finds such a form is partly chance, and can make similar precursors' binding differ by over 2 eV. The precursor's carbon has no sink in the model's main runs, so any that stays shuts the face, and limits the growth by assumption. A lack of deposition by the precursor alone, or a window's upper end, is therefore no sign that it's stable. In the other limit, if its carbon can also become graphite with no barrier, which may be too easy, the precursor alone first goes on depositing at 50 °C in rev-vdW-DF2. Only bare C atoms and chains become graphite, so any other fragments can jam the face, and delay that by over 100 K. PtO2 leaves as fast as its vapour pressure in the model allows at 425 to 525 °C in rev-vdW-DF2; 625 to 650 °C in r²SCAN+rVV10; 450 to 600 °C in optB88-vdW. That rate is an upper bound, and the pressure can be several powers of ten off, so any etching, onset or end of growth there is unsure. Growth counts as self-limited at 275 to 325 °C in rev-vdW-DF2; 300 to 400 °C in r²SCAN+rVV10; 300 °C in optB88-vdW, though it's unlimited at a lower temperature. Only thresholds tell the two apart, so it may still rise in step with the dose. At 75 °C in rev-vdW-DF2 the cycles don't settle, but swing, and their mean is given. Such swings need the model's uniform layer, and may not be real. Up to 400 °C the film is etched as PtO2 in only some functionals (400 °C in RPBE), so that may be their error. At 400 °C that gas's vapour pressure is about 1e-7 Pa in rev-vdW-DF2, 1e-13 Pa in r²SCAN+rVV10, 1e-8 Pa in optB88-vdW and 1e4 Pa in RPBE. Near or below the simulated amounts of O*, DFT's layers rebuild the face or react, so their saturation is unsure, and a real face may go on reacting.", "rev-vdW-DF2": 548.0, "r²SCAN+rVV10": 573.0, "optB88-vdW": 573.0}, {"member": "HCHO", "note": "None up to 923 K in rev-vdW-DF2, optB88-vdW and RPBE. Perhaps lower in r²SCAN+rVV10. The cycles already deposit from 323 K in rev-vdW-DF2 (solid C), 323 K in optB88-vdW (solid C) and 473 K in RPBE (solid C), and only the favouring of that solid keeps this from counting. How much of it would form wasn't calculated. As the precursor lands, a ligand already lets go of much of its hold on the metal, so its binding includes that, and its first barriers aren't those of the whole molecule. Whether a search finds such a form is partly chance, and can make similar precursors' binding differ by over 2 eV. The precursor's carbon has no sink in the model's main runs, so any that stays shuts the face, and limits the growth by assumption. A lack of deposition by the precursor alone, or a window's upper end, is therefore no sign that it's stable. In the other limit, if its carbon can also become graphite with no barrier, which may be too easy, the precursor alone first goes on depositing at 50 °C in rev-vdW-DF2. Only bare C atoms and chains become graphite, so any other fragments can jam the face, and delay that by over 100 K. Growth counts as self-limited at 300 to 325 °C in rev-vdW-DF2; 350 to 400 °C in r²SCAN+rVV10; 250 to 275 °C in optB88-vdW, though it's unlimited at a lower temperature. Only thresholds tell the two apart, so it may still rise in step with the dose. ", "r²SCAN+rVV10": 323.0}, {"member": "HCOOH", "note": "None up to 923 K in rev-vdW-DF2, optB88-vdW and RPBE. Perhaps lower in r²SCAN+rVV10. The cycles already deposit from 323 K in rev-vdW-DF2 (solid C), 323 K in optB88-vdW (solid C) and 473 K in RPBE (solid C), and only the favouring of that solid keeps this from counting. How much of it would form wasn't calculated. As the precursor lands, a ligand already lets go of much of its hold on the metal, so its binding includes that, and its first barriers aren't those of the whole molecule. Whether a search finds such a form is partly chance, and can make similar precursors' binding differ by over 2 eV. The precursor's carbon has no sink in the model's main runs, so any that stays shuts the face, and limits the growth by assumption. A lack of deposition by the precursor alone, or a window's upper end, is therefore no sign that it's stable. In the other limit, if its carbon can also become graphite with no barrier, which may be too easy, the precursor alone first goes on depositing at 50 °C in rev-vdW-DF2. Only bare C atoms and chains become graphite, so any other fragments can jam the face, and delay that by over 100 K. Growth counts as self-limited at 300 °C in rev-vdW-DF2; 350 to 400 °C in r²SCAN+rVV10; 250 °C in optB88-vdW, though it's unlimited at a lower temperature. Only thresholds tell the two apart, so it may still rise in step with the dose. ", "r²SCAN+rVV10": 323.0}, {"member": "HI and then H2", "note": "Perhaps lower in r²SCAN+rVV10 and RPBE. With shared crowding, 548 K. The cycles already deposit from 323 K in rev-vdW-DF2 (solid C) and 323 K in optB88-vdW (solid C), and only the favouring of that solid keeps this from counting. How much of it would form wasn't calculated. At 300 °C rev-vdW-DF2 favours solid C after Pt(CH2CHCH2)2, by 1.39 eV an atom; and C after HI, by 0.52 eV an atom. The model keeps such atoms on top, for another dose to remove, so a real film may be less pure, or that solid. As the precursor lands, a ligand already lets go of much of its hold on the metal, so its binding includes that, and its first barriers aren't those of the whole molecule. Whether a search finds such a form is partly chance, and can make similar precursors' binding differ by over 2 eV. The precursor's carbon has no sink in the model's main runs, so any that stays shuts the face, and limits the growth by assumption. A lack of deposition by the precursor alone, or a window's upper end, is therefore no sign that it's stable. In the other limit, if its carbon can also become graphite with no barrier, which may be too easy, the precursor alone first goes on depositing at 50 °C in rev-vdW-DF2. Only bare C atoms and chains become graphite, so any other fragments can jam the face, and delay that by over 100 K. Growth counts as self-limited at 250 to 325 °C in rev-vdW-DF2; 300 to 400 °C in r²SCAN+rVV10; 275 °C in optB88-vdW, though it's unlimited at a lower temperature. Only thresholds tell the two apart, so it may still rise in step with the dose.", "rev-vdW-DF2": 523.0, "r²SCAN+rVV10": 323.0, "optB88-vdW": 548.0, "RPBE": 323.0}, {"member": "N2H4", "note": "None up to 923 K in optB88-vdW. Perhaps lower in r²SCAN+rVV10. With shared crowding, none. The cycles already deposit from 323 K in rev-vdW-DF2 (solid C), 323 K in optB88-vdW (solid C) and 473 K in RPBE (solid C), and only the favouring of that solid keeps this from counting. How much of it would form wasn't calculated. At 325 °C rev-vdW-DF2 favours solid C after Pt(CH2CHCH2)2, by 1.38 eV an atom. The model keeps such atoms on top, for another dose to remove, so a real film may be less pure, or that solid. As the precursor lands, a ligand already lets go of much of its hold on the metal, so its binding includes that, and its first barriers aren't those of the whole molecule. Whether a search finds such a form is partly chance, and can make similar precursors' binding differ by over 2 eV. The precursor's carbon has no sink in the model's main runs, so any that stays shuts the face, and limits the growth by assumption. A lack of deposition by the precursor alone, or a window's upper end, is therefore no sign that it's stable. In the other limit, if its carbon can also become graphite with no barrier, which may be too easy, the precursor alone first goes on depositing at 50 °C in rev-vdW-DF2. Only bare C atoms and chains become graphite, so any other fragments can jam the face, and delay that by over 100 K. Growth counts as self-limited at 250 to 325 °C in rev-vdW-DF2; 300 to 400 °C in r²SCAN+rVV10; 275 °C in optB88-vdW; 650 °C in RPBE, though it's unlimited at a lower temperature. Only thresholds tell the two apart, so it may still rise in step with the dose.", "rev-vdW-DF2": 598.0, "r²SCAN+rVV10": 323.0, "RPBE": 923.0}, {"member": "N2O", "note": "None up to 923 K in rev-vdW-DF2, optB88-vdW and RPBE. Perhaps lower in r²SCAN+rVV10. The cycles already deposit from 323 K in rev-vdW-DF2 (solid C), 323 K in optB88-vdW (solid C) and 473 K in RPBE (solid C), and only the favouring of that solid keeps this from counting. How much of it would form wasn't calculated. As the precursor lands, a ligand already lets go of much of its hold on the metal, so its binding includes that, and its first barriers aren't those of the whole molecule. Whether a search finds such a form is partly chance, and can make similar precursors' binding differ by over 2 eV. The precursor's carbon has no sink in the model's main runs, so any that stays shuts the face, and limits the growth by assumption. A lack of deposition by the precursor alone, or a window's upper end, is therefore no sign that it's stable. In the other limit, if its carbon can also become graphite with no barrier, which may be too easy, the precursor alone first goes on depositing at 50 °C in rev-vdW-DF2. Only bare C atoms and chains become graphite, so any other fragments can jam the face, and delay that by over 100 K. Growth counts as self-limited at 250 to 325 °C in rev-vdW-DF2; 300 to 400 °C in r²SCAN+rVV10; 225 and 300 °C in optB88-vdW, though it's unlimited at a lower temperature. Only thresholds tell the two apart, so it may still rise in step with the dose. At 225 °C in rev-vdW-DF2 the cycles don't settle, but swing, and their mean is given. Such swings need the model's uniform layer, and may not be real.", "r²SCAN+rVV10": 323.0}, {"member": "NH3", "note": "None up to 923 K in optB88-vdW. Perhaps lower in r²SCAN+rVV10. With shared crowding, none. The cycles already deposit from 323 K in rev-vdW-DF2 (solid C), 323 K in optB88-vdW (solid C) and 473 K in RPBE (solid C), and only the favouring of that solid keeps this from counting. How much of it would form wasn't calculated. At 325 °C rev-vdW-DF2 favours solid C after Pt(CH2CHCH2)2, by 1.38 eV an atom. The model keeps such atoms on top, for another dose to remove, so a real film may be less pure, or that solid. As the precursor lands, a ligand already lets go of much of its hold on the metal, so its binding includes that, and its first barriers aren't those of the whole molecule. Whether a search finds such a form is partly chance, and can make similar precursors' binding differ by over 2 eV. The precursor's carbon has no sink in the model's main runs, so any that stays shuts the face, and limits the growth by assumption. A lack of deposition by the precursor alone, or a window's upper end, is therefore no sign that it's stable. In the other limit, if its carbon can also become graphite with no barrier, which may be too easy, the precursor alone first goes on depositing at 50 °C in rev-vdW-DF2. Only bare C atoms and chains become graphite, so any other fragments can jam the face, and delay that by over 100 K. Growth counts as self-limited at 300 to 325 °C in rev-vdW-DF2; 350 to 400 °C in r²SCAN+rVV10; 250 to 275 °C in optB88-vdW; 650 °C in RPBE, though it's unlimited at a lower temperature. Only thresholds tell the two apart, so it may still rise in step with the dose. ", "rev-vdW-DF2": 598.0, "r²SCAN+rVV10": 323.0, "RPBE": 923.0}, {"member": "NH3 and then H2", "note": "Perhaps lower in r²SCAN+rVV10 and RPBE. With shared crowding, 323 K. The cycles already deposit from 323 K in rev-vdW-DF2 (solid C) and 323 K in optB88-vdW (solid C), and only the favouring of that solid keeps this from counting. How much of it would form wasn't calculated. At 300 °C rev-vdW-DF2 favours solid C after Pt(CH2CHCH2)2, by 1.39 eV an atom; and C after NH3, by 0.66 eV an atom. The model keeps such atoms on top, for another dose to remove, so a real film may be less pure, or that solid. As the precursor lands, a ligand already lets go of much of its hold on the metal, so its binding includes that, and its first barriers aren't those of the whole molecule. Whether a search finds such a form is partly chance, and can make similar precursors' binding differ by over 2 eV. The precursor's carbon has no sink in the model's main runs, so any that stays shuts the face, and limits the growth by assumption. A lack of deposition by the precursor alone, or a window's upper end, is therefore no sign that it's stable. In the other limit, if its carbon can also become graphite with no barrier, which may be too easy, the precursor alone first goes on depositing at 50 °C in rev-vdW-DF2. Only bare C atoms and chains become graphite, so any other fragments can jam the face, and delay that by over 100 K. Growth counts as self-limited at 250 to 325 °C in rev-vdW-DF2; 300 to 400 °C in r²SCAN+rVV10; 275 °C in optB88-vdW; 650 °C in RPBE, though it's unlimited at a lower temperature. Only thresholds tell the two apart, so it may still rise in step with the dose.", "rev-vdW-DF2": 548.0, "r²SCAN+rVV10": 323.0, "optB88-vdW": 548.0, "RPBE": 323.0}, {"member": "O2", "note": "None up to 923 K in RPBE. With shared crowding, 573 K. The cycles already deposit from 373 K in rev-vdW-DF2 (solid C), 398 K in r²SCAN+rVV10 (solid C), 323 K in optB88-vdW (solid C) and 473 K in RPBE (solid C), and only the favouring of that solid keeps this from counting. How much of it would form wasn't calculated. At 300 °C rev-vdW-DF2 favours solid C after Pt(CH2CHCH2)2, by 1.39 eV an atom; and Pt3O4 after O2, by 0.12 eV an atom. The model keeps such atoms on top, for another dose to remove, so a real film may be less pure, or that solid. As the precursor lands, a ligand already lets go of much of its hold on the metal, so its binding includes that, and its first barriers aren't those of the whole molecule. Whether a search finds such a form is partly chance, and can make similar precursors' binding differ by over 2 eV. The precursor's carbon has no sink in the model's main runs, so any that stays shuts the face, and limits the growth by assumption. A lack of deposition by the precursor alone, or a window's upper end, is therefore no sign that it's stable. In the other limit, if its carbon can also become graphite with no barrier, which may be too easy, the precursor alone first goes on depositing at 50 °C in rev-vdW-DF2. Only bare C atoms and chains become graphite, so any other fragments can jam the face, and delay that by over 100 K. PtO2 leaves as fast as its vapour pressure in the model allows at 450 to 500 °C in optB88-vdW. That rate is an upper bound, and the pressure can be several powers of ten off, so any etching, onset or end of growth there is unsure. Growth counts as self-limited at 275 to 325 °C in rev-vdW-DF2; 300 to 400 °C in r²SCAN+rVV10; 300 °C in optB88-vdW, though it's unlimited at a lower temperature. Only thresholds tell the two apart, so it may still rise in step with the dose. At 125 °C in r²SCAN+rVV10 the cycles don't settle, but swing, and their mean is given. Such swings need the model's uniform layer, and may not be real.", "rev-vdW-DF2": 548.0, "r²SCAN+rVV10": 598.0, "optB88-vdW": 573.0}, {"member": "O2 and then CH3OH", "note": "None up to 923 K in RPBE. With shared crowding, none. The cycles already deposit from 373 K in rev-vdW-DF2 (solid C), 398 K in r²SCAN+rVV10 (solid C), 323 K in optB88-vdW (solid C) and 473 K in RPBE (solid C), and only the favouring of that solid keeps this from counting. How much of it would form wasn't calculated. At 300 °C rev-vdW-DF2 favours solid C after Pt(CH2CHCH2)2, by 1.39 eV an atom; and Pt3O4 after O2, by 0.12 eV an atom; and C after CH3OH, by 0.09 eV an atom. The model keeps such atoms on top, for another dose to remove, so a real film may be less pure, or that solid. Its outcome depends on steps whose tops weren't found. As the precursor lands, a ligand already lets go of much of its hold on the metal, so its binding includes that, and its first barriers aren't those of the whole molecule. Whether a search finds such a form is partly chance, and can make similar precursors' binding differ by over 2 eV. The precursor's carbon has no sink in the model's main runs, so any that stays shuts the face, and limits the growth by assumption. A lack of deposition by the precursor alone, or a window's upper end, is therefore no sign that it's stable. In the other limit, if its carbon can also become graphite with no barrier, which may be too easy, the precursor alone first goes on depositing at 50 °C in rev-vdW-DF2. Only bare C atoms and chains become graphite, so any other fragments can jam the face, and delay that by over 100 K. PtO2 leaves as fast as its vapour pressure in the model allows at 450 to 500 °C in optB88-vdW. That rate is an upper bound, and the pressure can be several powers of ten off, so any etching, onset or end of growth there is unsure. Growth counts as self-limited at 250 to 325 °C in rev-vdW-DF2; 300 to 400 °C in r²SCAN+rVV10; 275 °C in optB88-vdW, though it's unlimited at a lower temperature. Only thresholds tell the two apart, so it may still rise in step with the dose.", "rev-vdW-DF2": 523.0, "r²SCAN+rVV10": 598.0, "optB88-vdW": 548.0}, {"member": "O2 and then H2", "note": "Perhaps lower in RPBE. With shared crowding, 323 K. The cycles already deposit from 323 K in rev-vdW-DF2 (solid C), 373 K in r²SCAN+rVV10 (solid C) and 323 K in optB88-vdW (solid C), and only the favouring of that solid keeps this from counting. How much of it would form wasn't calculated. At 300 °C rev-vdW-DF2 favours solid C after Pt(CH2CHCH2)2, by 1.39 eV an atom; and Pt3O4 after O2, by 0.12 eV an atom. The model keeps such atoms on top, for another dose to remove, so a real film may be less pure, or that solid. As the precursor lands, a ligand already lets go of much of its hold on the metal, so its binding includes that, and its first barriers aren't those of the whole molecule. Whether a search finds such a form is partly chance, and can make similar precursors' binding differ by over 2 eV. The precursor's carbon has no sink in the model's main runs, so any that stays shuts the face, and limits the growth by assumption. A lack of deposition by the precursor alone, or a window's upper end, is therefore no sign that it's stable. In the other limit, if its carbon can also become graphite with no barrier, which may be too easy, the precursor alone first goes on depositing at 50 °C in rev-vdW-DF2. Only bare C atoms and chains become graphite, so any other fragments can jam the face, and delay that by over 100 K. PtO2 leaves as fast as its vapour pressure in the model allows at 450 to 500 °C in optB88-vdW. That rate is an upper bound, and the pressure can be several powers of ten off, so any etching, onset or end of growth there is unsure. Growth counts as self-limited at 250 to 325 °C in rev-vdW-DF2; 300 to 400 °C in r²SCAN+rVV10; 275 °C in optB88-vdW, though it's unlimited at a lower temperature. Only thresholds tell the two apart, so it may still rise in step with the dose. ", "rev-vdW-DF2": 523.0, "r²SCAN+rVV10": 573.0, "optB88-vdW": 548.0, "RPBE": 323.0}, {"member": "O2 and then NH3", "note": "None up to 923 K in optB88-vdW and RPBE. With shared crowding, 573 K. The cycles already deposit from 373 K in rev-vdW-DF2 (solid C), 398 K in r²SCAN+rVV10 (solid C), 323 K in optB88-vdW (solid C) and 473 K in RPBE (solid C), and only the favouring of that solid keeps this from counting. How much of it would form wasn't calculated. At 300 °C rev-vdW-DF2 favours solid C after Pt(CH2CHCH2)2, by 1.38 eV an atom; and Pt3O4 after O2, by 0.12 eV an atom. The model keeps such atoms on top, for another dose to remove, so a real film may be less pure, or that solid. As the precursor lands, a ligand already lets go of much of its hold on the metal, so its binding includes that, and its first barriers aren't those of the whole molecule. Whether a search finds such a form is partly chance, and can make similar precursors' binding differ by over 2 eV. The precursor's carbon has no sink in the model's main runs, so any that stays shuts the face, and limits the growth by assumption. A lack of deposition by the precursor alone, or a window's upper end, is therefore no sign that it's stable. In the other limit, if its carbon can also become graphite with no barrier, which may be too easy, the precursor alone first goes on depositing at 50 °C in rev-vdW-DF2. Only bare C atoms and chains become graphite, so any other fragments can jam the face, and delay that by over 100 K. PtO2 leaves as fast as its vapour pressure in the model allows at 450 to 500 °C in optB88-vdW. That rate is an upper bound, and the pressure can be several powers of ten off, so any etching, onset or end of growth there is unsure. Growth counts as self-limited at 275 to 325 °C in rev-vdW-DF2; 300 to 400 °C in r²SCAN+rVV10, though it's unlimited at a lower temperature. Only thresholds tell the two apart, so it may still rise in step with the dose. At 325 °C in r²SCAN+rVV10 the cycles don't settle, but swing, and their mean is given. Such swings need the model's uniform layer, and may not be real.", "rev-vdW-DF2": 548.0, "r²SCAN+rVV10": 573.0}, {"member": "O3", "note": "None up to 923 K in RPBE. With shared crowding, none. The cycles already deposit from 348 K in rev-vdW-DF2 (solid C), 348 K in r²SCAN+rVV10 (solid C), 323 K in optB88-vdW (solid C) and 323 K in RPBE (solid C), and only the favouring of that solid keeps this from counting. How much of it would form wasn't calculated. At 325 °C rev-vdW-DF2 favours solid C after Pt(CH2CHCH2)2, by 1.39 eV an atom; and PtO2 after O3, by 0.65 eV an atom. The model keeps such atoms on top, for another dose to remove, so a real film may be less pure, or that solid. As the precursor lands, a ligand already lets go of much of its hold on the metal, so its binding includes that, and its first barriers aren't those of the whole molecule. Whether a search finds such a form is partly chance, and can make similar precursors' binding differ by over 2 eV. The precursor's carbon has no sink in the model's main runs, so any that stays shuts the face, and limits the growth by assumption. A lack of deposition by the precursor alone, or a window's upper end, is therefore no sign that it's stable. In the other limit, if its carbon can also become graphite with no barrier, which may be too easy, the precursor alone first goes on depositing at 50 °C in rev-vdW-DF2. Only bare C atoms and chains become graphite, so any other fragments can jam the face, and delay that by over 100 K. PtO2 leaves as fast as its vapour pressure in the model allows at 425 to 650 °C in rev-vdW-DF2; 625 to 650 °C in r²SCAN+rVV10; 450 to 650 °C in optB88-vdW; 75 to 300 °C in RPBE. That rate is an upper bound, and the pressure can be several powers of ten off, so any etching, onset or end of growth there is unsure. Growth counts as self-limited at 250 to 325 °C in rev-vdW-DF2; 300 to 400 °C in r²SCAN+rVV10; 300 °C in optB88-vdW, though it's unlimited at a lower temperature. Only thresholds tell the two apart, so it may still rise in step with the dose. At 75 °C in rev-vdW-DF2; 50 °C in RPBE the cycles don't settle, but swing, and their mean is given. Such swings need the model's uniform layer, and may not be real. Up to 400 °C the film is etched as PtO2 in only some functionals (125 to 400 °C in RPBE), so that may be their error. At 125 °C that gas's vapour pressure is about 1e-23 Pa in rev-vdW-DF2, 1e-33 Pa in r²SCAN+rVV10, 1e-24 Pa in optB88-vdW and 1e-4 Pa in RPBE. Near or below the simulated amounts of O*, DFT's layers rebuild the face or react, so their saturation is unsure, and a real face may go on reacting.", "rev-vdW-DF2": 573.0, "r²SCAN+rVV10": 673.0, "optB88-vdW": 573.0}, {"member": "O3 and then H2", "note": "Perhaps lower in RPBE. The cycles already deposit from 323 K in rev-vdW-DF2 (solid C), 348 K in r²SCAN+rVV10 (solid C) and 323 K in optB88-vdW (solid C), and only the favouring of that solid keeps this from counting. How much of it would form wasn't calculated. At 300 °C rev-vdW-DF2 favours solid C after Pt(CH2CHCH2)2, by 1.39 eV an atom; and PtO2 after O3, by 0.67 eV an atom. The model keeps such atoms on top, for another dose to remove, so a real film may be less pure, or that solid. As the precursor lands, a ligand already lets go of much of its hold on the metal, so its binding includes that, and its first barriers aren't those of the whole molecule. Whether a search finds such a form is partly chance, and can make similar precursors' binding differ by over 2 eV. The precursor's carbon has no sink in the model's main runs, so any that stays shuts the face, and limits the growth by assumption. A lack of deposition by the precursor alone, or a window's upper end, is therefore no sign that it's stable. In the other limit, if its carbon can also become graphite with no barrier, which may be too easy, the precursor alone first goes on depositing at 50 °C in rev-vdW-DF2. Only bare C atoms and chains become graphite, so any other fragments can jam the face, and delay that by over 100 K. PtO2 leaves as fast as its vapour pressure in the model allows at 425 to 650 °C in rev-vdW-DF2; 625 to 650 °C in r²SCAN+rVV10; 450 to 650 °C in optB88-vdW; 75 to 300 °C in RPBE. That rate is an upper bound, and the pressure can be several powers of ten off, so any etching, onset or end of growth there is unsure. Growth counts as self-limited at 250 to 325 °C in rev-vdW-DF2; 300 to 400 °C in r²SCAN+rVV10; 275 °C in optB88-vdW, though it's unlimited at a lower temperature. Only thresholds tell the two apart, so it may still rise in step with the dose. At 225 °C in optB88-vdW the cycles don't settle, but swing, and their mean is given. Such swings need the model's uniform layer, and may not be real. Up to 400 °C the film is etched as PtO2 in only some functionals (125 to 400 °C in RPBE), so that may be their error. At 125 °C that gas's vapour pressure is about 1e-23 Pa in rev-vdW-DF2, 1e-33 Pa in r²SCAN+rVV10, 1e-24 Pa in optB88-vdW and 1e-4 Pa in RPBE.", "rev-vdW-DF2": 548.0, "r²SCAN+rVV10": 573.0, "optB88-vdW": 548.0, "RPBE": 323.0}, {"member": "chd", "note": "None up to 923 K in optB88-vdW and RPBE. Perhaps lower in rev-vdW-DF2 and r²SCAN+rVV10. The cycles already deposit from 323 K in optB88-vdW (solid C) and 873 K in RPBE (solid C), and only the favouring of that solid keeps this from counting. How much of it would form wasn't calculated. As the precursor lands, a ligand already lets go of much of its hold on the metal, so its binding includes that, and its first barriers aren't those of the whole molecule. Whether a search finds such a form is partly chance, and can make similar precursors' binding differ by over 2 eV. The precursor's carbon has no sink in the model's main runs, so any that stays shuts the face, and limits the growth by assumption. A lack of deposition by the precursor alone, or a window's upper end, is therefore no sign that it's stable. In the other limit, if its carbon can also become graphite with no barrier, which may be too easy, the precursor alone first goes on depositing at 50 °C in rev-vdW-DF2. Only bare C atoms and chains become graphite, so any other fragments can jam the face, and delay that by over 100 K.", "rev-vdW-DF2": 323.0, "r²SCAN+rVV10": 323.0}], "agreement": {"margin": 25.0, "all methods but RPBE": {"on_each_member's_sign": {"agree": 14, "disagree": 0}, "on_each_pair's_order": {"agree": 7, "disagree": 12, "too_close_to_tell": 72}}, "all methods": {"on_each_member's_sign": {"agree": 14, "disagree": 0}, "on_each_pair's_order": {"agree": 7, "disagree": 12, "too_close_to_tell": 72}}, "rev-vdW-DF2 against r²SCAN+rVV10": {"on_each_member's_sign": {"agree": 14, "disagree": 0}, "on_each_pair's_order": {"agree": 10, "disagree": 12, "too_close_to_tell": 69}, "mean_difference": 76.8, "mean_absolute_difference_as_percent_of_the_mean_size": 27.6, "mean_absolute_difference_in_changes_between_members_as_percent_of_their_mean_size": 107.3}, "optB88-vdW against r²SCAN+rVV10": {"on_each_member's_sign": {"agree": 10, "disagree": 0}, "on_each_pair's_order": {"agree": 0, "disagree": 0, "too_close_to_tell": 45}, "mean_difference": 67.5, "mean_absolute_difference_as_percent_of_the_mean_size": 23.1, "mean_absolute_difference_in_changes_between_members_as_percent_of_their_mean_size": 95.5}, "RPBE against r²SCAN+rVV10": {"on_each_member's_sign": {"agree": 8, "disagree": 0}, "on_each_pair's_order": {"agree": 0, "disagree": 4, "too_close_to_tell": 24}, "mean_difference": 87.5, "mean_absolute_difference_as_percent_of_the_mean_size": 55.1, "mean_absolute_difference_in_changes_between_members_as_percent_of_their_mean_size": 340.0}}}, {"quantity": "the width of the film's window of self-limited growth up to 400 °C, in K (25 for each temperature in it)", "methods_and_checks": ["Our own mean-field simulations of thermal ALD on one face of the film, every 25 °C from 50 to 650 °C, with rate constants from plane-wave DFT: rev-vdW-DF2's structures and vibrations, and each functional's single points. Doses are 10 Pa of the precursor for 2 s and 100 Pa of each co-reactant for 10 s. optB88-vdW is close kin to rev-vdW-DF2, and RPBE has no dispersion, which can give a molecule a false barrier to landing. The model has only the film's own surface and buries free carbon only where a quantity says so, so it can miss the decomposition that ends a real window. It assumes that by-products never return, so that an uphill cycle can run, that a dose of Si or B limits itself, and that just one layer of a compound film can react in a cycle, and mixes freely. It also assumes that H and a co-reactant's own species don't crowd the precursor's, though in DFT's layers they do. Many windows rest on that, so a note gives rev-vdW-DF2's value with shared crowding where it differs. Each cycle has its own list of steps, whose choice can change a carbon-bearing precursor's growth hundreds of times, and decide whether there is any. A full layer can jam, since a step's products need their whole size in it, which can give a false lack of growth. Growth can be very sensitive to those sizes: making one residue 7% smaller cut one cycle's a hundredfold, and giving fragments that differ only in H their own sizes, in place of one, moved some onsets by over 200 K, in several functionals alike. Growth counts as the film's where it's near its composition, the precursor doesn't go on depositing with its residues, and no one foreign solid stays favoured, with over one atom a nm² of its foreign elements on the face, through all the doses (in unlimited growth, the precursor's) of the last cycle, or of most of the last ones where they swing. One usually is after some dose, so a real film may be impure. Growth doesn't count as self-limited where a longer dose of the precursor, or of a co-reactant with Al or Zn, was found to raise the deposit steeply, to several layers. All four functionals put every checked deposition from a halide, a carbonyl or RuO4 too far uphill, by about half of its enthalpy's mean size, so a lack of growth, or etching, may be false even where they agree. This model missed our pass mark against published processes (70% of each outcome right, and temperatures within 50 K, better than guessing their median and 75% in order). So did an earlier version, whose cases guided its changes. It ran at its own doses, on flat faces, and is fitted to no case, but wasn't built blind to any. Growth counted, self-limited or not, at any temperature that the paper tried, unless one foreign solid stayed favoured. The figures are rev-vdW-DF2's. Its new cases are too few for a pass. Of 6 processes that grew the metal, it grew it in 3, but all of those are just old cases with one more dose. In 6 that grew an oxide or a nitride, it grew no metal, but nothing else either. For 7 precursors, its temperatures of decomposition were a mean 219 K from the published ones (42% of the absolute temperature; +162 K with its sign), or 120 K (23%; +40 K) if their carbon can become graphite, against 85 K for guessing their median. Many of the published ones are only upper bounds, and one is disputed. On the old cases, which are no test of the changes, it grew the metal in 19 of the 24 that did (RPBE in 4, and rev-vdW-DF2 in 2 if every adsorbate crowds every other), and wrongly in 3 of the 11 that didn't. It was off by 78 K (16%; +58 K) in 18 lowest reported temperatures of growth, against 47 K for guessing, and by 267 K (50%; +255 K) in 8 of decomposition, or 126 K (24%; +37 K) with graphite, against 86 K. Temperatures outside 50 to 650 °C count as those ends, and without graphite 9 of the 15 precursors didn't decompose below 650 °C. Most of the processes that grew the metal burn the ligands of Ru, Rh or Ir, and none confirms the model's growth from a chloride, or of a silicide or an aluminide. The model also missed our pass mark on published processes for Co, Cu, Ni, Pt, W and four nitrides, with no silicide or aluminide among them. They were listed beforehand, but the model was then changed after runs on closely related cycles, and a few weren't calculated. In rev-vdW-DF2 it grew the metal in 13 of 15 that did (7 if every adsorbate crowds every other, and 4 in RPBE), though two of those were only a Cu precursor's own decomposition. The count stayed at 13 until more of nitrogen's steps were added, which made it 14, but that came after these results had been seen, so the gain is no test. It grew the metal in just 2 of 12 more that had been set aside as poorer tests. It grew a conducting nitride in 2 of 10 that did, and only from 450 °C. Of 28 that gave an oxide, another nitride or nothing, it wrongly grew the conductor in 11 (4 with that crowding), and nothing in 14. With O₂ or O₃ as the only co-reactant, all 12 processes of Co, Cu, Ni and W really gave oxides, but it gave the metal in 7. It was off by a mean 122 K (23% of the absolute temperature; +89 K with its sign) in 11 lowest reported temperatures of growth, most of all on the nitrides, against 79 K for guessing their median. In 11 temperatures of decomposition, many only bounds and none on Cu or Ni, it was off by 264 K (51%; +264 K), or 135 K (26%; +84 K) with graphite, against 66 K. Those figures count as 650 °C the 2 that didn't grow below that, and the 7 that didn't decompose (1 with graphite)."], "members": [{"member": "(CH3)2NNH2", "note": "As the precursor lands, a ligand already lets go of much of its hold on the metal, so its binding includes that, and its first barriers aren't those of the whole molecule. Whether a search finds such a form is partly chance, and can make similar precursors' binding differ by over 2 eV. The precursor's carbon has no sink in the model's main runs, so any that stays shuts the face, and limits the growth by assumption. A lack of deposition by the precursor alone, or a window's upper end, is therefore no sign that it's stable. In the other limit, if its carbon can also become graphite with no barrier, which may be too easy, the precursor alone first goes on depositing at 50 °C in rev-vdW-DF2. Only bare C atoms and chains become graphite, so any other fragments can jam the face, and delay that by over 100 K. Growth counts as self-limited at 300 °C in rev-vdW-DF2; 350 to 400 °C in r²SCAN+rVV10; 250 °C in optB88-vdW; 650 °C in RPBE, though it's unlimited at a lower temperature. Only thresholds tell the two apart, so it may still rise in step with the dose. ", "rev-vdW-DF2": 0.0, "r²SCAN+rVV10": 0.0, "optB88-vdW": 0.0, "RPBE": 0.0}, {"member": "(CH3)3CNH2", "note": "As the precursor lands, a ligand already lets go of much of its hold on the metal, so its binding includes that, and its first barriers aren't those of the whole molecule. Whether a search finds such a form is partly chance, and can make similar precursors' binding differ by over 2 eV. The precursor's carbon has no sink in the model's main runs, so any that stays shuts the face, and limits the growth by assumption. A lack of deposition by the precursor alone, or a window's upper end, is therefore no sign that it's stable. In the other limit, if its carbon can also become graphite with no barrier, which may be too easy, the precursor alone first goes on depositing at 50 °C in rev-vdW-DF2. Only bare C atoms and chains become graphite, so any other fragments can jam the face, and delay that by over 100 K. Growth counts as self-limited at 300 °C in rev-vdW-DF2; 350 to 375 °C in r²SCAN+rVV10; 250 °C in optB88-vdW, though it's unlimited at a lower temperature. Only thresholds tell the two apart, so it may still rise in step with the dose. ", "rev-vdW-DF2": 0.0, "r²SCAN+rVV10": 0.0, "optB88-vdW": 0.0, "RPBE": 0.0}, {"member": "CH3CH(CH3)OH", "note": "As the precursor lands, a ligand already lets go of much of its hold on the metal, so its binding includes that, and its first barriers aren't those of the whole molecule. Whether a search finds such a form is partly chance, and can make similar precursors' binding differ by over 2 eV. The precursor's carbon has no sink in the model's main runs, so any that stays shuts the face, and limits the growth by assumption. A lack of deposition by the precursor alone, or a window's upper end, is therefore no sign that it's stable. In the other limit, if its carbon can also become graphite with no barrier, which may be too easy, the precursor alone first goes on depositing at 50 °C in rev-vdW-DF2. Only bare C atoms and chains become graphite, so any other fragments can jam the face, and delay that by over 100 K. Growth counts as self-limited at 300 °C in rev-vdW-DF2; 350 to 375 °C in r²SCAN+rVV10; 250 °C in optB88-vdW, though it's unlimited at a lower temperature. Only thresholds tell the two apart, so it may still rise in step with the dose. ", "rev-vdW-DF2": 0.0, "r²SCAN+rVV10": 0.0, "optB88-vdW": 0.0, "RPBE": 0.0}, {"member": "CH3CH2I and then H2", "note": "With shared crowding, 50 K. The precursor's own deposition leaves 50 K of rev-vdW-DF2's window if its carbon can also become graphite with no barrier. At 300 °C rev-vdW-DF2 favours solid C after Pt(CH2CHCH2)2, by 1.39 eV an atom; and C after CH3CH2I, by 0.98 eV an atom. The model keeps such atoms on top, for another dose to remove, so a real film may be less pure, or that solid. As the precursor lands, a ligand already lets go of much of its hold on the metal, so its binding includes that, and its first barriers aren't those of the whole molecule. Whether a search finds such a form is partly chance, and can make similar precursors' binding differ by over 2 eV. The precursor's carbon has no sink in the model's main runs, so any that stays shuts the face, and limits the growth by assumption. A lack of deposition by the precursor alone, or a window's upper end, is therefore no sign that it's stable. In the other limit, if its carbon can also become graphite with no barrier, which may be too easy, the precursor alone first goes on depositing at 50 °C in rev-vdW-DF2. Only bare C atoms and chains become graphite, so any other fragments can jam the face, and delay that by over 100 K. Growth counts as self-limited at 250 to 325 °C in rev-vdW-DF2; 300 to 400 °C in r²SCAN+rVV10; 275 °C in optB88-vdW; 650 °C in RPBE, though it's unlimited at a lower temperature. Only thresholds tell the two apart, so it may still rise in step with the dose.", "rev-vdW-DF2": 75.0, "r²SCAN+rVV10": 150.0, "optB88-vdW": 25.0, "RPBE": 75.0}, {"member": "CH3CH2OH", "note": "As the precursor lands, a ligand already lets go of much of its hold on the metal, so its binding includes that, and its first barriers aren't those of the whole molecule. Whether a search finds such a form is partly chance, and can make similar precursors' binding differ by over 2 eV. The precursor's carbon has no sink in the model's main runs, so any that stays shuts the face, and limits the growth by assumption. A lack of deposition by the precursor alone, or a window's upper end, is therefore no sign that it's stable. In the other limit, if its carbon can also become graphite with no barrier, which may be too easy, the precursor alone first goes on depositing at 50 °C in rev-vdW-DF2. Only bare C atoms and chains become graphite, so any other fragments can jam the face, and delay that by over 100 K. Growth counts as self-limited at 300 °C in rev-vdW-DF2; 350 to 375 °C in r²SCAN+rVV10; 250 °C in optB88-vdW, though it's unlimited at a lower temperature. Only thresholds tell the two apart, so it may still rise in step with the dose. ", "rev-vdW-DF2": 0.0, "r²SCAN+rVV10": 0.0, "optB88-vdW": 0.0, "RPBE": 0.0}, {"member": "CH3OH", "note": "As the precursor lands, a ligand already lets go of much of its hold on the metal, so its binding includes that, and its first barriers aren't those of the whole molecule. Whether a search finds such a form is partly chance, and can make similar precursors' binding differ by over 2 eV. The precursor's carbon has no sink in the model's main runs, so any that stays shuts the face, and limits the growth by assumption. A lack of deposition by the precursor alone, or a window's upper end, is therefore no sign that it's stable. In the other limit, if its carbon can also become graphite with no barrier, which may be too easy, the precursor alone first goes on depositing at 50 °C in rev-vdW-DF2. Only bare C atoms and chains become graphite, so any other fragments can jam the face, and delay that by over 100 K. Growth counts as self-limited at 300 °C in rev-vdW-DF2; 350 to 375 °C in r²SCAN+rVV10; 250 °C in optB88-vdW, though it's unlimited at a lower temperature. Only thresholds tell the two apart, so it may still rise in step with the dose. ", "rev-vdW-DF2": 0.0, "r²SCAN+rVV10": 0.0, "optB88-vdW": 0.0, "RPBE": 0.0}, {"member": "H2", "note": "With shared crowding, 50 K. The precursor's own deposition leaves 50 K of rev-vdW-DF2's window if its carbon can also become graphite with no barrier. At 300 °C rev-vdW-DF2 favours solid C after Pt(CH2CHCH2)2, by 1.39 eV an atom. The model keeps such atoms on top, for another dose to remove, so a real film may be less pure, or that solid. As the precursor lands, a ligand already lets go of much of its hold on the metal, so its binding includes that, and its first barriers aren't those of the whole molecule. Whether a search finds such a form is partly chance, and can make similar precursors' binding differ by over 2 eV. The precursor's carbon has no sink in the model's main runs, so any that stays shuts the face, and limits the growth by assumption. A lack of deposition by the precursor alone, or a window's upper end, is therefore no sign that it's stable. In the other limit, if its carbon can also become graphite with no barrier, which may be too easy, the precursor alone first goes on depositing at 50 °C in rev-vdW-DF2. Only bare C atoms and chains become graphite, so any other fragments can jam the face, and delay that by over 100 K. Growth counts as self-limited at 250 to 325 °C in rev-vdW-DF2; 300 to 400 °C in r²SCAN+rVV10; 275 °C in optB88-vdW; 650 °C in RPBE, though it's unlimited at a lower temperature. Only thresholds tell the two apart, so it may still rise in step with the dose.", "rev-vdW-DF2": 75.0, "r²SCAN+rVV10": 150.0, "optB88-vdW": 25.0, "RPBE": 100.0}, {"member": "H2O", "note": "As the precursor lands, a ligand already lets go of much of its hold on the metal, so its binding includes that, and its first barriers aren't those of the whole molecule. Whether a search finds such a form is partly chance, and can make similar precursors' binding differ by over 2 eV. The precursor's carbon has no sink in the model's main runs, so any that stays shuts the face, and limits the growth by assumption. A lack of deposition by the precursor alone, or a window's upper end, is therefore no sign that it's stable. In the other limit, if its carbon can also become graphite with no barrier, which may be too easy, the precursor alone first goes on depositing at 50 °C in rev-vdW-DF2. Only bare C atoms and chains become graphite, so any other fragments can jam the face, and delay that by over 100 K. Growth counts as self-limited at 300 to 325 °C in rev-vdW-DF2; 375 to 400 °C in r²SCAN+rVV10; 250 to 275 °C in optB88-vdW, though it's unlimited at a lower temperature. Only thresholds tell the two apart, so it may still rise in step with the dose. ", "rev-vdW-DF2": 0.0, "r²SCAN+rVV10": 25.0, "optB88-vdW": 0.0, "RPBE": 0.0}, {"member": "H2O2", "note": "With shared crowding, 25 K. The precursor's own deposition leaves 50 K of rev-vdW-DF2's window if its carbon can also become graphite with no barrier. At 300 °C rev-vdW-DF2 favours solid C after Pt(CH2CHCH2)2, by 1.39 eV an atom; and Pt3O4 after H2O2, by 0.27 eV an atom. The model keeps such atoms on top, for another dose to remove, so a real film may be less pure, or that solid. As the precursor lands, a ligand already lets go of much of its hold on the metal, so its binding includes that, and its first barriers aren't those of the whole molecule. Whether a search finds such a form is partly chance, and can make similar precursors' binding differ by over 2 eV. The precursor's carbon has no sink in the model's main runs, so any that stays shuts the face, and limits the growth by assumption. A lack of deposition by the precursor alone, or a window's upper end, is therefore no sign that it's stable. In the other limit, if its carbon can also become graphite with no barrier, which may be too easy, the precursor alone first goes on depositing at 50 °C in rev-vdW-DF2. Only bare C atoms and chains become graphite, so any other fragments can jam the face, and delay that by over 100 K. PtO2 leaves as fast as its vapour pressure in the model allows at 425 to 525 °C in rev-vdW-DF2; 625 to 650 °C in r²SCAN+rVV10; 450 to 600 °C in optB88-vdW. That rate is an upper bound, and the pressure can be several powers of ten off, so any etching, onset or end of growth there is unsure. Growth counts as self-limited at 275 to 325 °C in rev-vdW-DF2; 300 to 400 °C in r²SCAN+rVV10; 300 °C in optB88-vdW, though it's unlimited at a lower temperature. Only thresholds tell the two apart, so it may still rise in step with the dose. At 75 °C in rev-vdW-DF2 the cycles don't settle, but swing, and their mean is given. Such swings need the model's uniform layer, and may not be real. Up to 400 °C the film is etched as PtO2 in only some functionals (400 °C in RPBE), so that may be their error. At 400 °C that gas's vapour pressure is about 1e-7 Pa in rev-vdW-DF2, 1e-13 Pa in r²SCAN+rVV10, 1e-8 Pa in optB88-vdW and 1e4 Pa in RPBE. Near or below the simulated amounts of O*, DFT's layers rebuild the face or react, so their saturation is unsure, and a real face may go on reacting.", "rev-vdW-DF2": 75.0, "r²SCAN+rVV10": 125.0, "optB88-vdW": 25.0, "RPBE": 0.0}, {"member": "HCHO", "note": "As the precursor lands, a ligand already lets go of much of its hold on the metal, so its binding includes that, and its first barriers aren't those of the whole molecule. Whether a search finds such a form is partly chance, and can make similar precursors' binding differ by over 2 eV. The precursor's carbon has no sink in the model's main runs, so any that stays shuts the face, and limits the growth by assumption. A lack of deposition by the precursor alone, or a window's upper end, is therefore no sign that it's stable. In the other limit, if its carbon can also become graphite with no barrier, which may be too easy, the precursor alone first goes on depositing at 50 °C in rev-vdW-DF2. Only bare C atoms and chains become graphite, so any other fragments can jam the face, and delay that by over 100 K. Growth counts as self-limited at 300 to 325 °C in rev-vdW-DF2; 350 to 400 °C in r²SCAN+rVV10; 250 to 275 °C in optB88-vdW, though it's unlimited at a lower temperature. Only thresholds tell the two apart, so it may still rise in step with the dose. ", "rev-vdW-DF2": 0.0, "r²SCAN+rVV10": 0.0, "optB88-vdW": 0.0, "RPBE": 0.0}, {"member": "HCOOH", "note": "As the precursor lands, a ligand already lets go of much of its hold on the metal, so its binding includes that, and its first barriers aren't those of the whole molecule. Whether a search finds such a form is partly chance, and can make similar precursors' binding differ by over 2 eV. The precursor's carbon has no sink in the model's main runs, so any that stays shuts the face, and limits the growth by assumption. A lack of deposition by the precursor alone, or a window's upper end, is therefore no sign that it's stable. In the other limit, if its carbon can also become graphite with no barrier, which may be too easy, the precursor alone first goes on depositing at 50 °C in rev-vdW-DF2. Only bare C atoms and chains become graphite, so any other fragments can jam the face, and delay that by over 100 K. Growth counts as self-limited at 300 °C in rev-vdW-DF2; 350 to 400 °C in r²SCAN+rVV10; 250 °C in optB88-vdW, though it's unlimited at a lower temperature. Only thresholds tell the two apart, so it may still rise in step with the dose. ", "rev-vdW-DF2": 0.0, "r²SCAN+rVV10": 25.0, "optB88-vdW": 0.0, "RPBE": 0.0}, {"member": "HI and then H2", "note": "With shared crowding, 50 K. The precursor's own deposition leaves 75 K of rev-vdW-DF2's window if its carbon can also become graphite with no barrier. At 300 °C rev-vdW-DF2 favours solid C after Pt(CH2CHCH2)2, by 1.39 eV an atom; and C after HI, by 0.52 eV an atom. The model keeps such atoms on top, for another dose to remove, so a real film may be less pure, or that solid. As the precursor lands, a ligand already lets go of much of its hold on the metal, so its binding includes that, and its first barriers aren't those of the whole molecule. Whether a search finds such a form is partly chance, and can make similar precursors' binding differ by over 2 eV. The precursor's carbon has no sink in the model's main runs, so any that stays shuts the face, and limits the growth by assumption. A lack of deposition by the precursor alone, or a window's upper end, is therefore no sign that it's stable. In the other limit, if its carbon can also become graphite with no barrier, which may be too easy, the precursor alone first goes on depositing at 50 °C in rev-vdW-DF2. Only bare C atoms and chains become graphite, so any other fragments can jam the face, and delay that by over 100 K. Growth counts as self-limited at 250 to 325 °C in rev-vdW-DF2; 300 to 400 °C in r²SCAN+rVV10; 275 °C in optB88-vdW, though it's unlimited at a lower temperature. Only thresholds tell the two apart, so it may still rise in step with the dose.", "rev-vdW-DF2": 100.0, "r²SCAN+rVV10": 150.0, "optB88-vdW": 25.0, "RPBE": 100.0}, {"member": "N2H4", "note": "With shared crowding, 0 K. The precursor's own deposition leaves 0 K of rev-vdW-DF2's window if its carbon can also become graphite with no barrier. At 325 °C rev-vdW-DF2 favours solid C after Pt(CH2CHCH2)2, by 1.38 eV an atom. The model keeps such atoms on top, for another dose to remove, so a real film may be less pure, or that solid. As the precursor lands, a ligand already lets go of much of its hold on the metal, so its binding includes that, and its first barriers aren't those of the whole molecule. Whether a search finds such a form is partly chance, and can make similar precursors' binding differ by over 2 eV. The precursor's carbon has no sink in the model's main runs, so any that stays shuts the face, and limits the growth by assumption. A lack of deposition by the precursor alone, or a window's upper end, is therefore no sign that it's stable. In the other limit, if its carbon can also become graphite with no barrier, which may be too easy, the precursor alone first goes on depositing at 50 °C in rev-vdW-DF2. Only bare C atoms and chains become graphite, so any other fragments can jam the face, and delay that by over 100 K. Growth counts as self-limited at 250 to 325 °C in rev-vdW-DF2; 300 to 400 °C in r²SCAN+rVV10; 275 °C in optB88-vdW; 650 °C in RPBE, though it's unlimited at a lower temperature. Only thresholds tell the two apart, so it may still rise in step with the dose.", "rev-vdW-DF2": 25.0, "r²SCAN+rVV10": 125.0, "optB88-vdW": 0.0, "RPBE": 0.0}, {"member": "N2O", "note": "As the precursor lands, a ligand already lets go of much of its hold on the metal, so its binding includes that, and its first barriers aren't those of the whole molecule. Whether a search finds such a form is partly chance, and can make similar precursors' binding differ by over 2 eV. The precursor's carbon has no sink in the model's main runs, so any that stays shuts the face, and limits the growth by assumption. A lack of deposition by the precursor alone, or a window's upper end, is therefore no sign that it's stable. In the other limit, if its carbon can also become graphite with no barrier, which may be too easy, the precursor alone first goes on depositing at 50 °C in rev-vdW-DF2. Only bare C atoms and chains become graphite, so any other fragments can jam the face, and delay that by over 100 K. Growth counts as self-limited at 250 to 325 °C in rev-vdW-DF2; 300 to 400 °C in r²SCAN+rVV10; 225 and 300 °C in optB88-vdW, though it's unlimited at a lower temperature. Only thresholds tell the two apart, so it may still rise in step with the dose. At 225 °C in rev-vdW-DF2 the cycles don't settle, but swing, and their mean is given. Such swings need the model's uniform layer, and may not be real.", "rev-vdW-DF2": 0.0, "r²SCAN+rVV10": 0.0, "optB88-vdW": 0.0, "RPBE": 0.0}, {"member": "NH3", "note": "With shared crowding, 0 K. The precursor's own deposition leaves 0 K of rev-vdW-DF2's window if its carbon can also become graphite with no barrier. At 325 °C rev-vdW-DF2 favours solid C after Pt(CH2CHCH2)2, by 1.38 eV an atom. The model keeps such atoms on top, for another dose to remove, so a real film may be less pure, or that solid. As the precursor lands, a ligand already lets go of much of its hold on the metal, so its binding includes that, and its first barriers aren't those of the whole molecule. Whether a search finds such a form is partly chance, and can make similar precursors' binding differ by over 2 eV. The precursor's carbon has no sink in the model's main runs, so any that stays shuts the face, and limits the growth by assumption. A lack of deposition by the precursor alone, or a window's upper end, is therefore no sign that it's stable. In the other limit, if its carbon can also become graphite with no barrier, which may be too easy, the precursor alone first goes on depositing at 50 °C in rev-vdW-DF2. Only bare C atoms and chains become graphite, so any other fragments can jam the face, and delay that by over 100 K. Growth counts as self-limited at 300 to 325 °C in rev-vdW-DF2; 350 to 400 °C in r²SCAN+rVV10; 250 to 275 °C in optB88-vdW; 650 °C in RPBE, though it's unlimited at a lower temperature. Only thresholds tell the two apart, so it may still rise in step with the dose. ", "rev-vdW-DF2": 25.0, "r²SCAN+rVV10": 25.0, "optB88-vdW": 0.0, "RPBE": 0.0}, {"member": "NH3 and then H2", "note": "With shared crowding, 50 K. The precursor's own deposition leaves 50 K of rev-vdW-DF2's window if its carbon can also become graphite with no barrier. At 300 °C rev-vdW-DF2 favours solid C after Pt(CH2CHCH2)2, by 1.39 eV an atom; and C after NH3, by 0.66 eV an atom. The model keeps such atoms on top, for another dose to remove, so a real film may be less pure, or that solid. As the precursor lands, a ligand already lets go of much of its hold on the metal, so its binding includes that, and its first barriers aren't those of the whole molecule. Whether a search finds such a form is partly chance, and can make similar precursors' binding differ by over 2 eV. The precursor's carbon has no sink in the model's main runs, so any that stays shuts the face, and limits the growth by assumption. A lack of deposition by the precursor alone, or a window's upper end, is therefore no sign that it's stable. In the other limit, if its carbon can also become graphite with no barrier, which may be too easy, the precursor alone first goes on depositing at 50 °C in rev-vdW-DF2. Only bare C atoms and chains become graphite, so any other fragments can jam the face, and delay that by over 100 K. Growth counts as self-limited at 250 to 325 °C in rev-vdW-DF2; 300 to 400 °C in r²SCAN+rVV10; 275 °C in optB88-vdW; 650 °C in RPBE, though it's unlimited at a lower temperature. Only thresholds tell the two apart, so it may still rise in step with the dose.", "rev-vdW-DF2": 75.0, "r²SCAN+rVV10": 150.0, "optB88-vdW": 25.0, "RPBE": 75.0}, {"member": "O2", "note": "With shared crowding, 25 K. The precursor's own deposition leaves 50 K of rev-vdW-DF2's window if its carbon can also become graphite with no barrier. At 300 °C rev-vdW-DF2 favours solid C after Pt(CH2CHCH2)2, by 1.39 eV an atom; and Pt3O4 after O2, by 0.12 eV an atom. The model keeps such atoms on top, for another dose to remove, so a real film may be less pure, or that solid. As the precursor lands, a ligand already lets go of much of its hold on the metal, so its binding includes that, and its first barriers aren't those of the whole molecule. Whether a search finds such a form is partly chance, and can make similar precursors' binding differ by over 2 eV. The precursor's carbon has no sink in the model's main runs, so any that stays shuts the face, and limits the growth by assumption. A lack of deposition by the precursor alone, or a window's upper end, is therefore no sign that it's stable. In the other limit, if its carbon can also become graphite with no barrier, which may be too easy, the precursor alone first goes on depositing at 50 °C in rev-vdW-DF2. Only bare C atoms and chains become graphite, so any other fragments can jam the face, and delay that by over 100 K. PtO2 leaves as fast as its vapour pressure in the model allows at 450 to 500 °C in optB88-vdW. That rate is an upper bound, and the pressure can be several powers of ten off, so any etching, onset or end of growth there is unsure. Growth counts as self-limited at 275 to 325 °C in rev-vdW-DF2; 300 to 400 °C in r²SCAN+rVV10; 300 °C in optB88-vdW, though it's unlimited at a lower temperature. Only thresholds tell the two apart, so it may still rise in step with the dose. At 125 °C in r²SCAN+rVV10 the cycles don't settle, but swing, and their mean is given. Such swings need the model's uniform layer, and may not be real.", "rev-vdW-DF2": 75.0, "r²SCAN+rVV10": 100.0, "optB88-vdW": 25.0, "RPBE": 0.0}, {"member": "O2 and then CH3OH", "note": "With shared crowding, 0 K. The precursor's own deposition leaves 75 K of rev-vdW-DF2's window if its carbon can also become graphite with no barrier. At 300 °C rev-vdW-DF2 favours solid C after Pt(CH2CHCH2)2, by 1.39 eV an atom; and Pt3O4 after O2, by 0.12 eV an atom; and C after CH3OH, by 0.09 eV an atom. The model keeps such atoms on top, for another dose to remove, so a real film may be less pure, or that solid. Its outcome depends on steps whose tops weren't found. As the precursor lands, a ligand already lets go of much of its hold on the metal, so its binding includes that, and its first barriers aren't those of the whole molecule. Whether a search finds such a form is partly chance, and can make similar precursors' binding differ by over 2 eV. The precursor's carbon has no sink in the model's main runs, so any that stays shuts the face, and limits the growth by assumption. A lack of deposition by the precursor alone, or a window's upper end, is therefore no sign that it's stable. In the other limit, if its carbon can also become graphite with no barrier, which may be too easy, the precursor alone first goes on depositing at 50 °C in rev-vdW-DF2. Only bare C atoms and chains become graphite, so any other fragments can jam the face, and delay that by over 100 K. PtO2 leaves as fast as its vapour pressure in the model allows at 450 to 500 °C in optB88-vdW. That rate is an upper bound, and the pressure can be several powers of ten off, so any etching, onset or end of growth there is unsure. Growth counts as self-limited at 250 to 325 °C in rev-vdW-DF2; 300 to 400 °C in r²SCAN+rVV10; 275 °C in optB88-vdW, though it's unlimited at a lower temperature. Only thresholds tell the two apart, so it may still rise in step with the dose.", "rev-vdW-DF2": 100.0, "r²SCAN+rVV10": 100.0, "optB88-vdW": 25.0, "RPBE": 0.0}, {"member": "O2 and then H2", "note": "With shared crowding, 50 K. The precursor's own deposition leaves 75 K of rev-vdW-DF2's window if its carbon can also become graphite with no barrier. At 300 °C rev-vdW-DF2 favours solid C after Pt(CH2CHCH2)2, by 1.39 eV an atom; and Pt3O4 after O2, by 0.12 eV an atom. The model keeps such atoms on top, for another dose to remove, so a real film may be less pure, or that solid. As the precursor lands, a ligand already lets go of much of its hold on the metal, so its binding includes that, and its first barriers aren't those of the whole molecule. Whether a search finds such a form is partly chance, and can make similar precursors' binding differ by over 2 eV. The precursor's carbon has no sink in the model's main runs, so any that stays shuts the face, and limits the growth by assumption. A lack of deposition by the precursor alone, or a window's upper end, is therefore no sign that it's stable. In the other limit, if its carbon can also become graphite with no barrier, which may be too easy, the precursor alone first goes on depositing at 50 °C in rev-vdW-DF2. Only bare C atoms and chains become graphite, so any other fragments can jam the face, and delay that by over 100 K. PtO2 leaves as fast as its vapour pressure in the model allows at 450 to 500 °C in optB88-vdW. That rate is an upper bound, and the pressure can be several powers of ten off, so any etching, onset or end of growth there is unsure. Growth counts as self-limited at 250 to 325 °C in rev-vdW-DF2; 300 to 400 °C in r²SCAN+rVV10; 275 °C in optB88-vdW, though it's unlimited at a lower temperature. Only thresholds tell the two apart, so it may still rise in step with the dose. ", "rev-vdW-DF2": 100.0, "r²SCAN+rVV10": 125.0, "optB88-vdW": 25.0, "RPBE": 25.0}, {"member": "O2 and then NH3", "note": "With shared crowding, 25 K. The precursor's own deposition leaves 50 K of rev-vdW-DF2's window if its carbon can also become graphite with no barrier. At 300 °C rev-vdW-DF2 favours solid C after Pt(CH2CHCH2)2, by 1.38 eV an atom; and Pt3O4 after O2, by 0.12 eV an atom. The model keeps such atoms on top, for another dose to remove, so a real film may be less pure, or that solid. As the precursor lands, a ligand already lets go of much of its hold on the metal, so its binding includes that, and its first barriers aren't those of the whole molecule. Whether a search finds such a form is partly chance, and can make similar precursors' binding differ by over 2 eV. The precursor's carbon has no sink in the model's main runs, so any that stays shuts the face, and limits the growth by assumption. A lack of deposition by the precursor alone, or a window's upper end, is therefore no sign that it's stable. In the other limit, if its carbon can also become graphite with no barrier, which may be too easy, the precursor alone first goes on depositing at 50 °C in rev-vdW-DF2. Only bare C atoms and chains become graphite, so any other fragments can jam the face, and delay that by over 100 K. PtO2 leaves as fast as its vapour pressure in the model allows at 450 to 500 °C in optB88-vdW. That rate is an upper bound, and the pressure can be several powers of ten off, so any etching, onset or end of growth there is unsure. Growth counts as self-limited at 275 to 325 °C in rev-vdW-DF2; 300 to 400 °C in r²SCAN+rVV10, though it's unlimited at a lower temperature. Only thresholds tell the two apart, so it may still rise in step with the dose. At 325 °C in r²SCAN+rVV10 the cycles don't settle, but swing, and their mean is given. Such swings need the model's uniform layer, and may not be real.", "rev-vdW-DF2": 75.0, "r²SCAN+rVV10": 125.0, "optB88-vdW": 0.0, "RPBE": 0.0}, {"member": "O3", "note": "With shared crowding, 0 K. The precursor's own deposition leaves 25 K of rev-vdW-DF2's window if its carbon can also become graphite with no barrier. At 325 °C rev-vdW-DF2 favours solid C after Pt(CH2CHCH2)2, by 1.39 eV an atom; and PtO2 after O3, by 0.65 eV an atom. The model keeps such atoms on top, for another dose to remove, so a real film may be less pure, or that solid. As the precursor lands, a ligand already lets go of much of its hold on the metal, so its binding includes that, and its first barriers aren't those of the whole molecule. Whether a search finds such a form is partly chance, and can make similar precursors' binding differ by over 2 eV. The precursor's carbon has no sink in the model's main runs, so any that stays shuts the face, and limits the growth by assumption. A lack of deposition by the precursor alone, or a window's upper end, is therefore no sign that it's stable. In the other limit, if its carbon can also become graphite with no barrier, which may be too easy, the precursor alone first goes on depositing at 50 °C in rev-vdW-DF2. Only bare C atoms and chains become graphite, so any other fragments can jam the face, and delay that by over 100 K. PtO2 leaves as fast as its vapour pressure in the model allows at 425 to 650 °C in rev-vdW-DF2; 625 to 650 °C in r²SCAN+rVV10; 450 to 650 °C in optB88-vdW; 75 to 300 °C in RPBE. That rate is an upper bound, and the pressure can be several powers of ten off, so any etching, onset or end of growth there is unsure. Growth counts as self-limited at 250 to 325 °C in rev-vdW-DF2; 300 to 400 °C in r²SCAN+rVV10; 300 °C in optB88-vdW, though it's unlimited at a lower temperature. Only thresholds tell the two apart, so it may still rise in step with the dose. At 75 °C in rev-vdW-DF2; 50 °C in RPBE the cycles don't settle, but swing, and their mean is given. Such swings need the model's uniform layer, and may not be real. Up to 400 °C the film is etched as PtO2 in only some functionals (125 to 400 °C in RPBE), so that may be their error. At 125 °C that gas's vapour pressure is about 1e-23 Pa in rev-vdW-DF2, 1e-33 Pa in r²SCAN+rVV10, 1e-24 Pa in optB88-vdW and 1e-4 Pa in RPBE. Near or below the simulated amounts of O*, DFT's layers rebuild the face or react, so their saturation is unsure, and a real face may go on reacting.", "rev-vdW-DF2": 50.0, "r²SCAN+rVV10": 25.0, "optB88-vdW": 25.0, "RPBE": 0.0}, {"member": "O3 and then H2", "note": "With shared crowding, 25 K. The precursor's own deposition leaves 50 K of rev-vdW-DF2's window if its carbon can also become graphite with no barrier. At 300 °C rev-vdW-DF2 favours solid C after Pt(CH2CHCH2)2, by 1.39 eV an atom; and PtO2 after O3, by 0.67 eV an atom. The model keeps such atoms on top, for another dose to remove, so a real film may be less pure, or that solid. As the precursor lands, a ligand already lets go of much of its hold on the metal, so its binding includes that, and its first barriers aren't those of the whole molecule. Whether a search finds such a form is partly chance, and can make similar precursors' binding differ by over 2 eV. The precursor's carbon has no sink in the model's main runs, so any that stays shuts the face, and limits the growth by assumption. A lack of deposition by the precursor alone, or a window's upper end, is therefore no sign that it's stable. In the other limit, if its carbon can also become graphite with no barrier, which may be too easy, the precursor alone first goes on depositing at 50 °C in rev-vdW-DF2. Only bare C atoms and chains become graphite, so any other fragments can jam the face, and delay that by over 100 K. PtO2 leaves as fast as its vapour pressure in the model allows at 425 to 650 °C in rev-vdW-DF2; 625 to 650 °C in r²SCAN+rVV10; 450 to 650 °C in optB88-vdW; 75 to 300 °C in RPBE. That rate is an upper bound, and the pressure can be several powers of ten off, so any etching, onset or end of growth there is unsure. Growth counts as self-limited at 250 to 325 °C in rev-vdW-DF2; 300 to 400 °C in r²SCAN+rVV10; 275 °C in optB88-vdW, though it's unlimited at a lower temperature. Only thresholds tell the two apart, so it may still rise in step with the dose. At 225 °C in optB88-vdW the cycles don't settle, but swing, and their mean is given. Such swings need the model's uniform layer, and may not be real. Up to 400 °C the film is etched as PtO2 in only some functionals (125 to 400 °C in RPBE), so that may be their error. At 125 °C that gas's vapour pressure is about 1e-23 Pa in rev-vdW-DF2, 1e-33 Pa in r²SCAN+rVV10, 1e-24 Pa in optB88-vdW and 1e-4 Pa in RPBE.", "rev-vdW-DF2": 75.0, "r²SCAN+rVV10": 125.0, "optB88-vdW": 25.0, "RPBE": 25.0}, {"member": "chd", "note": "As the precursor lands, a ligand already lets go of much of its hold on the metal, so its binding includes that, and its first barriers aren't those of the whole molecule. Whether a search finds such a form is partly chance, and can make similar precursors' binding differ by over 2 eV. The precursor's carbon has no sink in the model's main runs, so any that stays shuts the face, and limits the growth by assumption. A lack of deposition by the precursor alone, or a window's upper end, is therefore no sign that it's stable. In the other limit, if its carbon can also become graphite with no barrier, which may be too easy, the precursor alone first goes on depositing at 50 °C in rev-vdW-DF2. Only bare C atoms and chains become graphite, so any other fragments can jam the face, and delay that by over 100 K.", "rev-vdW-DF2": 0.0, "r²SCAN+rVV10": 0.0, "optB88-vdW": 0.0, "RPBE": 0.0}], "agreement": {"margin": 25.0, "all methods but RPBE": {"on_each_member's_sign": {"agree": 0, "disagree": 0, "too_close_to_tell": 23}, "on_each_pair's_order": {"agree": 0, "disagree": 0, "too_close_to_tell": 253}}, "all methods": {"on_each_member's_sign": {"agree": 0, "disagree": 0, "too_close_to_tell": 23}, "on_each_pair's_order": {"agree": 0, "disagree": 0, "too_close_to_tell": 253}}, "r²SCAN+rVV10 against rev-vdW-DF2": {"on_each_member's_sign": {"agree": 10, "disagree": 0, "too_close_to_tell": 13}, "on_each_pair's_order": {"agree": 113, "disagree": 0, "too_close_to_tell": 140}, "mean_difference": 26.1, "mean_absolute_difference_as_percent_of_the_mean_size": 70.3, "mean_absolute_difference_in_changes_between_members_as_percent_of_their_mean_size": 82.3}, "optB88-vdW against rev-vdW-DF2": {"on_each_member's_sign": {"agree": 0, "disagree": 0, "too_close_to_tell": 23}, "on_each_pair's_order": {"agree": 0, "disagree": 0, "too_close_to_tell": 253}, "mean_difference": -29.3, "mean_absolute_difference_as_percent_of_the_mean_size": 73.0, "mean_absolute_difference_in_changes_between_members_as_percent_of_their_mean_size": 74.3}, "RPBE against rev-vdW-DF2": {"on_each_member's_sign": {"agree": 4, "disagree": 0, "too_close_to_tell": 19}, "on_each_pair's_order": {"agree": 49, "disagree": 0, "too_close_to_tell": 204}, "mean_difference": -22.8, "mean_absolute_difference_as_percent_of_the_mean_size": 62.2, "mean_absolute_difference_in_changes_between_members_as_percent_of_their_mean_size": 82.3}}}]}